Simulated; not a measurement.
{"material": "R-3c Ga₂O₃(01-12) on 4H SiC(11-20)", "family": "junctions of semiconductors and insulators", "design": {"substrate": "SiC 4H", "film": "Ga2O3 R-3c", "fit": 1}, "method": "One abrupt interface between two stoichiometric slabs in vacuum, at 0 K, with the film strained to the substrate. Indices are on the axes of each space group's standard setting. Each crystal was relaxed beforehand in r²SCAN+rVV10 in VASP. The learned potential PET-MAD ranked its faces and endings, and with D3 chose the arrangement, and but for magnetic metals and some other magnets set the film's thinning and inner displacements and each slab's far face, which DFT holds as they are. r²SCAN+rVV10 in our DFT code (PAW, 480 eV, dipole correction) relaxed up to 6 Å on each side of the interface, and the same atoms of each slab alone, for up to three pairs of endings. The values are those of the pair with the highest work of separation less the cost of its two cuts, which is the potential's less what the bare slabs gain in DFT. Band edges are those of the unstrained bulk crystals in HSE06, plus any spin–orbit shift from r²SCAN in VASP, lined up by the atoms' potentials in each slab's middle, and followed to the interface along any field there.", "check_against_measurements": {"summary": "The valence offsets were compared with published measurements on 103 pairs, whatever face was measured, and the conduction offsets on 40, many of them derived from measured gaps. They were 0.91 and 0.93 eV off (root mean square). Half of the valence offsets were within 0.38 eV, but 19 missed by over 1 eV, and the worst by 3.9 eV. Sorted afterwards, those with a face that is said to be made neutral by a partly filled plane, or with a warning of a field, did no better than predicting no change, and those with a gap of over 6 eV were about 1.2 eV off. The work and the dipole are unchecked. About a fifth of the library was added after this comparison: most of its magnets, ordered alloys and semimetals, every crystal of over 24 atoms, and those with Pr, Nd or a noble gas.", "properties": {"valence offset": {"bar": "missed, with a mean error in a change of 0.92 eV, against a bar of 0.35 and 1.76 for predicting no change", "least_change_taken_as_resolved": "0.95 eV"}, "conduction offset": {"bar": "missed, with a mean error in a change of 0.70 eV, against a bar of 0.35 and 1.42 for predicting no change", "least_change_taken_as_resolved": "0.95 eV"}}}, "known_limit": "Our DFT code often warns that a k-mesh, which is shifted off Γ, lacks the crystal's symmetry. For 107 bulk crystals with that warning, the HSE06 gaps were within 0.1 eV of VASP's. Its effect on the slabs is untested.", "warnings": ["Nothing tests how far the two crystals would react in time, or whether this interface could be grown. Other faces, endings or oxygen contents can give very different values."], "substrate": {"formula": "SiC", "space_group": "P6_3mc (4H)", "lattice_lengths_A": [3.074, 3.074, 10.063], "face": "(11-20)", "cells_in_the_ending": 1, "outer_planes_before_relaxing": "Si₄C₄, Si₄C₄ at 1.5 Å", "on_the_relaxed_bare_face": "each element's outermost atom lies at a depth of 0.0 Å for C and 0.2 Å for Si", "hse06_gap_eV": 3.14, "r2scan_rvv10_gap_without_spin_orbit_coupling_eV": 2.57, "spin_orbit_coupling_included": false, "bare_ionisation_energy_eV": 6.57, "bare_electron_affinity_eV": 3.43}, "film": {"formula": "Ga2O3", "space_group": "R-3c", "lattice_lengths_A": [4.985, 4.985, 13.421], "face": "(01-12)", "cells_in_the_ending": 1, "outer_planes_before_relaxing": "O₂, Ga₂ at 0.3 Å, O₂ at 1.1 Å, Ga₂ at 1.9 Å", "on_the_relaxed_bare_face": "each element's outermost atom lies at a depth of 0.0 Å for O and 0.4 Å for Ga", "note": "The lattice lengths are the unstrained crystal's, and the bare levels the strained film's.", "hse06_gap_eV": 4.63, "r2scan_rvv10_gap_without_spin_orbit_coupling_eV": 3.53, "spin_orbit_coupling_included": true, "bare_ionisation_energy_eV": 8.14, "bare_electron_affinity_eV": 3.51}, "fit": "2 cells of Ga₂O₃(01-12) on 1 of SiC(11-20), with [01-1-1] along [1-100], in 53.6 Å² and 196 atoms; the film is strained by +0.9% and +0.1% in the plane and −0.4% along its normal", "values": {"valence_offset_eV": -2.31, "conduction_offset_eV": -0.82, "work_of_separation_J_per_m2": 3.8, "shortest_distance_across_A": 1.67, "interface_dipole_eV": -0.74, "alignment": "staggered (type II), with the lower conduction edge in Ga₂O₃ and the higher valence edge in SiC"}, "standard_errors": {}, "definitions": {"valence_offset_eV": "The film's valence edge less the substrate's.", "conduction_offset_eV": "The film's conduction edge less the substrate's.", "work_of_separation_J_per_m2": "The energy to part the interface into two relaxed slabs, with the film still strained.", "shortest_distance_across_A": "The shortest distance between an atom of the substrate and one of the film.", "interface_dipole_eV": "How far joining raises the film's levels against the substrate's, from where a common vacuum level puts them."}, "search": ["the learned potential PET-MAD, with D3's dispersion, relaxed 32 placings, and has a work of separation of 3.88 J/m² for this one", "SiC ends, before relaxing and in one cell of its face, in Si₄C₄, Si₄C₄ at 1.5 Å", "Ga₂O₃ ends, before relaxing and in one cell of its face, in O₂, Ga₂ at 0.3 Å, O₂ at 1.1 Å, Ga₂ at 1.9 Å"], "other_endings": [], "bonding": "shortest distance across 1.67 Å (O–Si, the film's atom first); contacts within 1.17 times their covalent radii and 0.7 Å of both atoms' shortest: O–Si 7.5 per nm² at 1.67–1.72 Å, Ga–C 7.5 per nm² at 1.93–2.04 Å", "structure": {"cell_A": [[5.324, 0.0, 0.0], [0.0, 10.063, 0.0], [0.0, 0.0, 50.4]], "symbols": "Si Si Si Si C C C C Si Si Si Si C C C C Si Si Si Si C C C C Si Si Si Si C C C C Si Si Si Si C C C C Si Si Si Si C C C C Si Si Si Si C C C C Si Si Si Si C C C C Si Si Si Si C C C C Si Si Si Si C C C C Si Si Si Si C C C C Si Si Si Si C C C C O O Ga Ga O O Ga Ga O O O O Ga Ga O O Ga Ga O O O O Ga Ga O O Ga Ga O O O O Ga Ga O O Ga Ga O O O O Ga Ga O O Ga Ga O O O O Ga Ga O O Ga Ga O O O O Ga Ga O O Ga Ga O O O O Ga Ga O O Ga Ga O O O O Ga Ga O O Ga Ga O O O O Ga Ga O O Ga Ga O O", "substrate_atoms": 96, "positions_from_the_learned_potential_A": [[2.85, 0.12, 7.94], [2.47, 5.15, 7.94], [1.08, 2.62, 7.97], [4.24, 7.65, 7.97], [2.64, 1.85, 7.7], [2.68, 6.88, 7.7], [0.9, 4.35, 7.78], [4.42, 9.38, 7.78], [0.02, 10.05, 9.21], [5.3, 5.02, 9.21], [3.54, 2.51, 9.19], [1.78, 7.54, 9.19], [5.3, 1.87, 9.23], [0.02, 6.9, 9.23], [3.55, 4.39, 9.23], [1.77, 9.42, 9.23], [2.67, 10.06, 10.8], [2.65, 5.03, 10.8], [0.88, 2.52, 10.8], [4.44, 7.55, 10.8], [2.66, 1.89, 10.77], [2.66, 6.92, 10.77], [0.87, 4.41, 10.78], [4.45, 9.44, 10.79], [0.0, 10.06, 12.32], [5.32, 5.03, 12.32], [3.55, 2.51, 12.32], [1.78, 7.54, 12.32], [5.32, 1.88, 12.32], [0.0, 6.91, 12.32], [3.55, 4.41, 12.32], [1.78, 9.44, 12.32], [2.66, 10.06, 13.86], [2.66, 5.03, 13.86], [0.89, 2.52, 13.86], [4.44, 7.55, 13.86], [2.66, 1.88, 13.86], [2.66, 6.92, 13.86], [0.89, 4.41, 13.86], [4.44, 9.44, 13.86], [0.0, 10.06, 15.39], [0.0, 5.03, 15.39], [3.55, 2.52, 15.39], [1.77, 7.55, 15.39], [0.0, 1.88, 15.39], [0.0, 6.92, 15.39], [3.55, 4.41, 15.39], [1.77, 9.44, 15.39], [2.66, 10.06, 16.93], [2.66, 5.03, 16.93], [0.89, 2.52, 16.93], [4.44, 7.55, 16.93], [2.66, 1.88, 16.93], [2.66, 6.92, 16.93], [0.89, 4.41, 16.93], [4.44, 9.44, 16.93], [0.0, 10.06, 18.47], [0.0, 5.03, 18.47], [3.55, 2.52, 18.47], [1.77, 7.55, 18.47], [0.0, 1.88, 18.47], [0.0, 6.92, 18.47], [3.55, 4.41, 18.47], [1.77, 9.44, 18.47], [2.67, 0.0, 19.99], [2.66, 5.03, 20.0], [0.87, 2.51, 20.01], [4.45, 7.54, 20.01], [2.65, 1.89, 20.0], [2.67, 6.92, 20.0], [0.88, 4.41, 20.01], [4.44, 9.43, 19.99], [0.0, 10.05, 21.53], [5.31, 5.02, 21.55], [3.51, 2.53, 21.54], [1.81, 7.56, 21.54], [5.29, 1.88, 21.54], [0.04, 6.91, 21.55], [3.53, 4.42, 21.55], [1.78, 9.45, 21.52], [2.68, 0.04, 23.04], [2.62, 5.06, 23.08], [0.81, 2.49, 23.11], [4.51, 7.52, 23.11], [2.6, 1.91, 23.07], [2.73, 6.93, 23.07], [0.86, 4.38, 23.09], [4.45, 9.41, 23.05], [0.04, 10.06, 24.53], [5.28, 4.99, 24.6], [3.44, 2.61, 24.58], [1.86, 7.66, 24.53], [5.15, 1.82, 24.59], [0.19, 6.84, 24.61], [3.51, 4.49, 24.57], [1.79, 9.52, 24.51], [2.2, 2.94, 42.7], [4.86, 3.98, 42.7], [1.31, 4.53, 42.28], [3.98, 7.42, 42.28], [0.09, 6.27, 41.72], [2.75, 5.68, 41.72], [1.6, 7.18, 40.92], [4.26, 4.77, 40.92], [0.85, 3.92, 40.48], [3.52, 2.99, 40.48], [4.42, 5.49, 39.13], [1.75, 6.46, 39.13], [3.66, 7.23, 38.76], [1.0, 4.71, 38.76], [2.46, 3.73, 38.01], [5.12, 3.19, 38.01], [3.93, 4.72, 37.25], [1.27, 7.23, 37.25], [3.17, 6.47, 36.91], [0.51, 5.48, 36.92], [1.43, 2.96, 35.49], [4.09, 3.95, 35.49], [0.67, 4.71, 35.15], [3.33, 7.23, 35.15], [4.8, 6.24, 34.39], [2.14, 5.7, 34.39], [0.94, 7.24, 33.64], [3.6, 4.71, 33.64], [0.19, 3.95, 33.3], [2.85, 2.96, 33.3], [3.76, 5.48, 31.87], [1.1, 6.47, 31.87], [3.01, 7.23, 31.54], [0.35, 4.71, 31.54], [1.82, 3.73, 30.73], [4.47, 3.19, 30.72], [3.3, 4.72, 30.0], [0.6, 7.22, 30.04], [2.5, 6.48, 29.72], [5.18, 5.48, 29.69], [0.91, 2.97, 28.21], [3.53, 3.92, 28.14], [0.12, 4.73, 27.95], [2.6, 7.22, 27.97], [4.15, 6.15, 27.32], [1.58, 5.74, 27.35], [5.14, 7.4, 26.43], [2.89, 4.81, 26.45], [0.36, 4.19, 26.0], [2.51, 2.53, 25.97], [2.2, 7.97, 42.7], [4.86, 9.01, 42.7], [1.31, 9.56, 42.28], [3.98, 2.39, 42.28], [0.09, 1.24, 41.72], [2.75, 0.65, 41.72], [1.6, 2.15, 40.92], [4.26, 9.8, 40.92], [0.85, 8.96, 40.48], [3.52, 8.02, 40.48], [4.42, 0.46, 39.13], [1.75, 1.43, 39.13], [3.66, 2.2, 38.76], [1.0, 9.75, 38.76], [2.46, 8.76, 38.01], [5.12, 8.22, 38.01], [3.93, 9.75, 37.25], [1.27, 2.2, 37.25], [3.17, 1.44, 36.91], [0.51, 0.45, 36.92], [1.43, 7.99, 35.49], [4.09, 8.98, 35.49], [0.67, 9.74, 35.15], [3.33, 2.2, 35.15], [4.8, 1.21, 34.39], [2.14, 0.67, 34.39], [0.94, 2.2, 33.64], [3.6, 9.75, 33.64], [0.19, 8.98, 33.3], [2.85, 7.99, 33.3], [3.76, 0.45, 31.87], [1.1, 1.44, 31.87], [3.01, 2.2, 31.54], [0.35, 9.75, 31.54], [1.78, 8.75, 30.71], [4.45, 8.22, 30.73], [3.27, 9.73, 30.02], [0.65, 2.2, 30.01], [2.53, 1.42, 29.7], [5.18, 0.46, 29.73], [0.68, 8.05, 28.08], [3.39, 8.96, 28.19], [5.31, 9.85, 27.98], [2.82, 2.15, 27.98], [4.29, 1.26, 27.3], [1.52, 0.64, 27.26], [0.52, 2.21, 26.39], [2.8, 9.68, 26.3], [4.71, 9.3, 25.92], [2.63, 7.65, 26.01]], "relaxed_positions_A": [[2.85, 0.12, 7.94], [2.47, 5.15, 7.94], [1.08, 2.62, 7.97], [4.24, 7.65, 7.97], [2.64, 1.85, 7.7], [2.68, 6.88, 7.7], [0.9, 4.35, 7.78], [4.42, 9.38, 7.78], [0.02, 10.05, 9.21], [5.3, 5.02, 9.21], [3.54, 2.51, 9.19], [1.78, 7.54, 9.19], [5.3, 1.87, 9.23], [0.02, 6.9, 9.23], [3.55, 4.39, 9.23], [1.77, 9.42, 9.23], [2.67, 10.06, 10.8], [2.65, 5.03, 10.8], [0.88, 2.52, 10.8], [4.44, 7.55, 10.8], [2.66, 1.89, 10.77], [2.66, 6.92, 10.77], [0.87, 4.41, 10.78], [4.45, 9.44, 10.79], [0.0, 10.06, 12.32], [5.32, 5.03, 12.32], [3.55, 2.51, 12.32], [1.78, 7.54, 12.32], [5.32, 1.88, 12.32], [0.0, 6.91, 12.32], [3.55, 4.41, 12.32], [1.78, 9.44, 12.32], [2.66, 10.06, 13.86], [2.66, 5.03, 13.86], [0.89, 2.52, 13.86], [4.44, 7.55, 13.86], [2.66, 1.88, 13.86], [2.66, 6.92, 13.86], [0.89, 4.41, 13.86], [4.44, 9.44, 13.86], [0.0, 10.06, 15.39], [0.0, 5.03, 15.39], [3.55, 2.52, 15.39], [1.77, 7.55, 15.39], [0.0, 1.88, 15.39], [0.0, 6.92, 15.39], [3.55, 4.41, 15.39], [1.77, 9.44, 15.39], [2.66, 10.06, 16.93], [2.66, 5.03, 16.93], [0.89, 2.52, 16.93], [4.44, 7.55, 16.93], [2.66, 1.88, 16.93], [2.66, 6.92, 16.93], [0.89, 4.41, 16.93], [4.44, 9.44, 16.93], [0.0, 10.06, 18.47], [0.0, 5.03, 18.47], [3.55, 2.52, 18.47], [1.77, 7.55, 18.47], [0.0, 1.88, 18.47], [0.0, 6.92, 18.47], [3.55, 4.41, 18.47], [1.77, 9.44, 18.47], [2.67, 0.0, 19.99], [2.66, 5.03, 20.01], [0.87, 2.51, 20.01], [4.45, 7.54, 20.01], [2.65, 1.89, 20.01], [2.67, 6.92, 20.0], [0.88, 4.41, 20.01], [4.44, 9.44, 20.0], [0.0, 10.06, 21.53], [5.31, 5.02, 21.55], [3.52, 2.53, 21.55], [1.81, 7.56, 21.54], [5.29, 1.88, 21.54], [0.04, 6.91, 21.56], [3.53, 4.42, 21.55], [1.78, 9.45, 21.52], [2.68, 0.03, 23.05], [2.62, 5.06, 23.08], [0.82, 2.49, 23.11], [4.5, 7.52, 23.11], [2.61, 1.91, 23.09], [2.73, 6.93, 23.08], [0.86, 4.38, 23.1], [4.44, 9.4, 23.07], [0.03, 10.06, 24.53], [5.28, 4.99, 24.61], [3.46, 2.61, 24.6], [1.85, 7.65, 24.54], [5.16, 1.81, 24.6], [0.19, 6.84, 24.62], [3.52, 4.49, 24.58], [1.77, 9.51, 24.51], [2.21, 2.94, 42.71], [4.87, 3.98, 42.72], [1.32, 4.53, 42.29], [3.99, 7.42, 42.29], [0.1, 6.27, 41.73], [2.76, 5.68, 41.74], [1.61, 7.19, 40.93], [4.27, 4.77, 40.93], [0.86, 3.93, 40.49], [3.53, 2.99, 40.49], [4.43, 5.49, 39.15], [1.76, 6.46, 39.15], [3.67, 7.24, 38.77], [1.01, 4.72, 38.77], [2.47, 3.73, 38.02], [5.14, 3.19, 38.02], [3.94, 4.72, 37.26], [1.28, 7.23, 37.27], [3.18, 6.47, 36.93], [0.52, 5.48, 36.93], [1.44, 2.96, 35.5], [4.1, 3.95, 35.5], [0.68, 4.71, 35.17], [3.35, 7.23, 35.16], [4.81, 6.24, 34.4], [2.15, 5.71, 34.41], [0.95, 7.24, 33.65], [3.62, 4.72, 33.65], [0.2, 3.96, 33.31], [2.86, 2.96, 33.31], [3.77, 5.48, 31.88], [1.11, 6.47, 31.89], [3.02, 7.23, 31.55], [0.36, 4.72, 31.55], [1.84, 3.73, 30.77], [4.5, 3.19, 30.76], [3.31, 4.72, 29.99], [0.61, 7.23, 30.02], [2.52, 6.49, 29.74], [5.2, 5.48, 29.72], [0.94, 2.98, 28.25], [3.56, 3.92, 28.19], [0.13, 4.73, 27.95], [2.61, 7.21, 27.98], [4.16, 6.15, 27.35], [1.61, 5.73, 27.39], [5.11, 7.41, 26.42], [2.88, 4.78, 26.45], [0.36, 4.19, 26.03], [2.54, 2.56, 26.01], [2.21, 7.97, 42.71], [4.87, 9.01, 42.72], [1.32, 9.56, 42.29], [3.99, 2.39, 42.29], [0.1, 1.24, 41.73], [2.76, 0.65, 41.74], [1.61, 2.15, 40.93], [4.27, 9.8, 40.93], [0.86, 8.96, 40.49], [3.53, 8.03, 40.49], [4.43, 0.46, 39.15], [1.76, 1.43, 39.15], [3.67, 2.2, 38.77], [1.01, 9.75, 38.77], [2.47, 8.76, 38.02], [5.14, 8.22, 38.02], [3.94, 9.75, 37.26], [1.28, 2.2, 37.27], [3.18, 1.44, 36.93], [0.52, 0.45, 36.93], [1.44, 7.99, 35.5], [4.1, 8.98, 35.5], [0.68, 9.74, 35.17], [3.35, 2.2, 35.16], [4.81, 1.21, 34.4], [2.15, 0.67, 34.41], [0.95, 2.21, 33.65], [3.62, 9.75, 33.65], [0.2, 8.99, 33.31], [2.86, 7.99, 33.31], [3.77, 0.45, 31.88], [1.11, 1.44, 31.89], [3.02, 2.2, 31.55], [0.36, 9.75, 31.55], [1.8, 8.75, 30.75], [4.48, 8.22, 30.77], [3.28, 9.73, 30.02], [0.65, 2.21, 30.01], [2.55, 1.42, 29.73], [5.2, 0.45, 29.76], [0.69, 8.05, 28.12], [3.41, 8.96, 28.23], [5.32, 9.86, 27.99], [2.84, 2.14, 27.99], [4.34, 1.3, 27.35], [1.56, 0.64, 27.28], [0.53, 2.22, 26.39], [2.78, 9.66, 26.28], [4.71, 9.32, 25.95], [2.64, 7.65, 26.02]], "largest_force_eV_per_A": 0.052}, "run_times": ["structure search with the learned potential PET-MAD and D3 (196 atoms): 791 s on 16 vCPUs (AMD EPYC).", "r²SCAN+rVV10 potentials and edges of a bulk crystal in our DFT code, 2 runs (8 to 10 atoms): 5 to 9 s each on 16 vCPUs (AMD EPYC).", "HSE06 band edges of a bulk crystal in our DFT code, 2 runs (8 to 10 atoms): 6 to 7 s each on 16 vCPUs (AMD EPYC).", "r²SCAN+rVV10 relaxation of a slab in our DFT code, 3 runs (96 to 196 atoms): 56 to 812 s each on 16 vCPUs (AMD EPYC).", "r²SCAN+rVV10 single point of a slab in our DFT code, 3 runs (96 to 196 atoms): 22 to 275 s each on 16 vCPUs (AMD EPYC, Intel Xeon)."]}